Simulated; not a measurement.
{"formula": "FrHBr2", "space_group": "C2/c", "property": "effective masses", "method": {"name": "r²SCAN+rVV10 without spin–orbit coupling or phonons, as the bare bands' conductivity masses, averaged over each edge's carriers at 300 K", "program": "The DFT code and BoltzTraP2 26.3.1"}, "notes": ["A carrier's mass is the harmonic mean over directions.", "The distance to the next band is the least at one k-point, among the states within 0.1 eV of the edge.", "Spin–orbit coupling on its heavy atoms can change the masses markedly.", "Coordinates of k are in the reciprocal axes of the conventional cell.", "The remaining notes are on the crystal's structure and ground state.", "Nearly all the compounds of Fr from which the hull is built are copies of like elements' compounds, so a missing competing phase is likelier than usual.", "The gap of a halide in r²SCAN+rVV10 is typically 25 to 35% too narrow, by our tests."], "caution": "Some of these results are doubtful; see the notes after them.", "values": {"electron_mass_mₑ": 0.39, "electron_masses_by_direction_mₑ": {"at 6° from [10−1]": 0.41, "across that direction": 0.38}, "electron_density_of_states_mass_mₑ": 0.38, "effective_density_of_conduction_states_at_300_K_per_cm3": 6e+18, "conduction_bottom_at": "Γ", "distance_to_the_next_conduction_band_eV": 1.35, "hole_mass_mₑ": 4.3, "hole_masses_by_direction_mₑ": {"along b": 2.3, "at 2° from [101]": 4.2, "at 6° from [10−1]": 31}, "hole_density_of_states_mass_mₑ": 7.5, "effective_density_of_valence_states_at_300_K_per_cm3": 5.1e+20, "valence_top_at": "zone-boundary point k = (0.5, 0.5, −0.5)", "distance_to_the_next_valence_band_eV": 0.0}, "structure": {"cell": {"a": 11.78, "b": 5.929, "c": 10.434, "beta": 120.33}, "sites": [["Fr", "4c", 0.25, 0.25, 0], ["H", "4a", 0, 0, 0], ["Br", "8f", 0.1033, 0.2192, 0.5922]], "relaxed_in": "r²SCAN+rVV10", "starting_structure": "a guess, made by putting other elements into another crystal's structure, with its cell estimated from like compounds, by learned potentials and a fit to DFT's volumes"}, "ground_state": {"method": "r²SCAN+rVV10", "program": "dft", "energy_above_hull_meV_per_atom": 16, "magnetic_order": "none"}, "notes_on_the_results": {"on_the_method": {"known_error": "We have no test on bands as narrow as its holes', whose masses depend strongly on the functional, and whose real carriers often hop as small polarons, while in our tests the electrons' masses of 12 semiconductors were 8% off HSE06's."}}, "run_times": {"this_property": ["r²SCAN+rVV10 single point with band energies, 5 runs (8 atoms, 30 k-points): from 11 s (bands at 57 k-points) to 41 s (bands at 320 k-points) on 16 vCPUs (Intel Xeon), summing to 2.3 min.", "r²SCAN+rVV10 single point with band energies (8 atoms, 30 k-points, bands at 14 k-points): 30 s on 4 vCPUs (Intel Xeon).", "BoltzTraP2, band interpolation and Boltzmann transport (8 atoms, 7 bands, 596 irreducible k-points): 29 s on 4 vCPUs (AMD EPYC).", "Together these used 40 vCPU-minutes."]}}